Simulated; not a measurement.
{"material": "P2₁ HfZrO₄(001) [ferroelectric hafnia (100)] on P2/c ScTaO₄(010)", "family": "junctions of semiconductors and insulators", "design": {"substrate": "ScTaO4", "film": "HfZrO4 P2_1", "fit": 1}, "method": "One abrupt interface between two stoichiometric slabs in vacuum, at 0 K, with the film strained to the substrate. Indices are on the axes of each space group's standard setting. Each crystal was relaxed beforehand in r²SCAN+rVV10 in VASP. The learned potential PET-MAD ranked its faces and endings, and with D3 chose the arrangement, and but for magnetic metals and some other magnets set the film's thinning and inner displacements and each slab's far face, which DFT holds as they are. r²SCAN+rVV10 in our DFT code (PAW, 480 eV, dipole correction) relaxed up to 6 Å on each side of the interface, and the same atoms of each slab alone, for up to three pairs of endings. The values are those of the pair with the highest work of separation less the cost of its two cuts, which is the potential's less what the bare slabs gain in DFT. Band edges are those of the unstrained bulk crystals in HSE06, plus any spin–orbit shift from r²SCAN in VASP, lined up by the atoms' potentials in each slab's middle, and followed to the interface along any field there.", "check_against_measurements": {"summary": "The valence offsets were compared with published measurements on 103 pairs, whatever face was measured, and the conduction offsets on 40, many of them derived from measured gaps. They were 0.91 and 0.93 eV off (root mean square). Half of the valence offsets were within 0.38 eV, but 19 missed by over 1 eV, and the worst by 3.9 eV. Sorted afterwards, those with a face that is said to be made neutral by a partly filled plane, or with a warning of a field, did no better than predicting no change, and those with a gap of over 6 eV were about 1.2 eV off. The work and the dipole are unchecked. About a fifth of the library was added after this comparison: most of its magnets, ordered alloys and semimetals, every crystal of over 24 atoms, and those with Pr, Nd or a noble gas.", "properties": {"valence offset": {"bar": "missed, with a mean error in a change of 0.92 eV, against a bar of 0.35 and 1.76 for predicting no change", "least_change_taken_as_resolved": "0.95 eV"}, "conduction offset": {"bar": "missed, with a mean error in a change of 0.70 eV, against a bar of 0.35 and 1.42 for predicting no change", "least_change_taken_as_resolved": "0.95 eV"}}}, "warnings": ["Under this face, HfZrO₄'s ordered cell has planes with unlike shares of Hf and Zr, where a random alloy's are alike. So its bare levels and the values belong to this ordering and ending, and needn't be the alloy's.", "HfZrO₄ is a small ordered cell, which stands for a crystal whose mixed atoms are usually disordered. Its gap and band edges may differ from a random one's by a few tenths of an eV.", "Nothing tests how far the two crystals would react in time, or whether this interface could be grown. Other faces, endings or oxygen contents can give very different values."], "caution": "Some of these results are doubtful; see the notes after them.", "substrate": {"formula": "ScTaO4", "space_group": "P2/c", "lattice_lengths_A": [4.803, 5.675, 5.108], "face": "(010)", "cells_in_the_ending": 1, "outer_planes_before_relaxing": "O₂, Sc at 0.4 Å, Ta at 1.2 Å, O₂ at 1.6 Å", "on_the_relaxed_bare_face": "each element's outermost atom lies at a depth of 0.0 Å for O, 0.6 Å for Sc and 1.1 Å for Ta", "hse06_gap_eV": 5.79, "r2scan_rvv10_gap_without_spin_orbit_coupling_eV": 4.66, "spin_orbit_coupling_included": true, "bare_ionisation_energy_eV": 8.11, "bare_electron_affinity_eV": 2.31}, "film": {"formula": "HfZrO4", "space_group": "P2_1", "lattice_lengths_A": [5.039, 5.06, 5.247], "face": "(001)", "cells_in_the_ending": 1, "outer_planes_before_relaxing": "O, O at 0.5 Å, Zr at 1.1 Å, Zr at 1.4 Å (the cut goes through a plane of O₂, and leaves it partly filled, with O)", "on_the_relaxed_bare_face": "each element's outermost atom lies at a depth of 0.0 Å for O, 1.0 Å for Zr and 3.6 Å for Hf", "note": "The lattice lengths are the unstrained crystal's, and the bare levels the strained film's.", "hse06_gap_eV": 5.72, "r2scan_rvv10_gap_without_spin_orbit_coupling_eV": 4.6, "spin_orbit_coupling_included": true, "bare_ionisation_energy_eV": 8.67, "bare_electron_affinity_eV": 2.95}, "fit": "1 cell of HfZrO₄(001) on 1 of ScTaO₄(010), with [100] along [100], in 24.5 Å² and 96 atoms; the film is strained by +1.2% and −5.0% in the plane and +2.0% along its normal", "values": {"valence_offset_eV": 0.2, "conduction_offset_eV": 0.12, "work_of_separation_J_per_m2": 2.58, "shortest_distance_across_A": 2.07, "interface_dipole_eV": 0.76, "alignment": "between types I and II, as the two conduction edges are nearly level"}, "standard_errors": {}, "definitions": {"valence_offset_eV": "The film's valence edge less the substrate's.", "conduction_offset_eV": "The film's conduction edge less the substrate's.", "work_of_separation_J_per_m2": "The energy to part the interface into two relaxed slabs, with the film still strained.", "shortest_distance_across_A": "The shortest distance between an atom of the substrate and one of the film.", "interface_dipole_eV": "How far joining raises the film's levels against the substrate's, from where a common vacuum level puts them."}, "search": ["the learned potential PET-MAD, with D3's dispersion, relaxed 32 placings of 2 pairs of endings, and has a work of separation of 2.56 J/m² for this one", "ScTaO₄ ends, before relaxing and in one cell of its face, in O₂, Sc at 0.4 Å, Ta at 1.2 Å, O₂ at 1.6 Å", "HfZrO₄ ends, before relaxing and in one cell of its face, in O, O at 0.5 Å, Zr at 1.1 Å, Zr at 1.4 Å (the cut goes through a plane of O₂, and leaves it partly filled, with O)", "HfZrO₄'s indices are on its ordered cell's axes, and its (001) is the (100) face of its parent ferroelectric hafnia", "HfZrO₄ is chiral, and the search may have laid it in either hand"], "other_endings": ["in the same DFT with HfZrO₄ ending in O, O at 0.5 Å, Hf at 1.0 Å, Hf at 1.4 Å (the cut goes through a plane of O₂, and leaves it partly filled, with O), which ranks 0.68 J/m² behind: valence offset +0.20 eV, conduction offset +0.12 eV, dipole +0.69 eV and work of separation 2.15 J/m², with a bare ionisation energy of 8.60 eV for HfZrO₄ and O–Sc nearest across (its joined cell's furthest atom, of O, moved 0.72 Å)"], "bonding": "shortest distance across 2.07 Å (O–Sc, the film's atom first); contacts within 1.17 times their covalent radii and 0.7 Å of both atoms' shortest: O–Sc 8.2 per nm² at 2.07–2.12 Å, Zr–O 8.2 per nm² at 2.26–2.31 Å", "structure": {"cell_A": [[4.803, 0.0, 0.0], [0.13, 5.107, 0.0], [0.0, 0.0, 57.6]], "symbols": "O O Sc Ta O O O O Ta Sc O O O O Sc Ta O O O O Ta Sc O O O O Sc Ta O O O O Ta Sc O O O O Sc Ta O O O O Ta Sc O O O O Hf Hf O O O O Zr Zr O O O O Hf Hf O O O O Zr Zr O O O O Hf Hf O O O O Zr Zr O O O O Hf Hf O O O O Zr Zr O O", "substrate_atoms": 48, "positions_from_the_learned_potential_A": [[1.29, 2.29, 7.14], [3.56, 0.28, 7.14], [4.89, 3.84, 7.75], [2.42, 1.28, 8.23], [1.44, 4.84, 8.77], [3.54, 2.83, 8.76], [3.47, 0.29, 9.92], [1.39, 2.27, 9.92], [2.5, 3.83, 10.38], [0.03, 1.28, 11.14], [3.74, 3.02, 11.53], [1.25, 4.64, 11.53], [1.19, 2.07, 12.81], [3.68, 0.48, 12.81], [4.9, 3.83, 13.17], [2.43, 1.28, 13.99], [1.48, 4.78, 14.4], [3.52, 2.88, 14.4], [3.46, 0.33, 15.6], [1.41, 2.23, 15.6], [2.5, 3.83, 16.0], [4.84, 1.28, 16.83], [3.75, 3.04, 17.18], [1.25, 4.62, 17.18], [1.19, 2.07, 18.49], [3.68, 0.48, 18.49], [4.9, 3.83, 18.84], [2.43, 1.28, 19.67], [1.48, 4.78, 20.07], [3.52, 2.88, 20.07], [3.46, 0.33, 21.27], [1.41, 2.23, 21.27], [2.5, 3.83, 21.68], [4.84, 1.28, 22.5], [3.75, 3.04, 22.86], [1.25, 4.62, 22.86], [1.19, 2.08, 24.14], [3.68, 0.48, 24.13], [4.9, 3.83, 24.52], [2.44, 1.27, 25.31], [1.46, 4.79, 25.74], [3.56, 2.84, 25.77], [3.47, 0.27, 26.86], [1.42, 2.25, 26.89], [2.5, 3.83, 27.37], [4.83, 1.29, 28.09], [3.63, 2.96, 28.62], [1.25, 4.63, 28.51], [3.72, 2.61, 50.46], [1.34, 4.98, 50.27], [4.8, 1.28, 49.5], [2.56, 3.77, 49.28], [1.48, 2.19, 48.63], [3.73, 0.01, 48.35], [3.81, 2.56, 47.82], [1.59, 4.64, 47.45], [2.52, 1.26, 46.87], [4.83, 3.79, 46.52], [0.91, 1.97, 45.95], [3.41, 0.0, 45.48], [3.46, 2.55, 45.21], [0.97, 4.49, 44.7], [4.75, 1.25, 44.19], [2.62, 3.81, 43.81], [1.62, 1.95, 43.32], [3.97, 5.11, 42.77], [3.9, 2.55, 42.59], [1.7, 4.48, 42.02], [2.55, 1.28, 41.52], [4.82, 3.82, 41.14], [0.88, 1.92, 40.62], [3.39, 0.01, 40.06], [3.45, 2.56, 39.89], [0.97, 4.49, 39.34], [4.75, 1.25, 38.83], [2.63, 3.81, 38.45], [1.62, 1.95, 37.97], [3.97, 5.11, 37.41], [3.9, 2.55, 37.23], [1.71, 4.48, 36.66], [2.55, 1.28, 36.17], [4.82, 3.82, 35.79], [0.88, 1.92, 35.27], [3.4, 0.01, 34.73], [3.46, 2.57, 34.49], [0.99, 4.53, 34.0], [4.73, 1.24, 33.48], [2.61, 3.82, 33.08], [1.55, 2.02, 32.6], [3.78, 0.01, 32.13], [3.84, 2.59, 31.69], [1.63, 4.56, 31.29], [2.45, 1.25, 30.82], [4.82, 3.86, 30.32], [1.06, 2.15, 29.73], [3.71, 0.35, 29.55]], "relaxed_positions_A": [[1.29, 2.29, 7.14], [3.56, 0.28, 7.14], [4.89, 3.84, 7.75], [2.42, 1.28, 8.23], [1.44, 4.84, 8.77], [3.54, 2.83, 8.76], [3.47, 0.29, 9.92], [1.39, 2.27, 9.92], [2.5, 3.83, 10.38], [0.03, 1.28, 11.14], [3.74, 3.02, 11.53], [1.25, 4.64, 11.53], [1.19, 2.07, 12.81], [3.68, 0.48, 12.81], [4.9, 3.83, 13.17], [2.43, 1.28, 13.99], [1.48, 4.78, 14.4], [3.52, 2.88, 14.4], [3.46, 0.33, 15.6], [1.41, 2.23, 15.6], [2.5, 3.83, 16.0], [4.84, 1.28, 16.83], [3.75, 3.04, 17.18], [1.25, 4.62, 17.18], [1.19, 2.07, 18.49], [3.68, 0.48, 18.49], [4.9, 3.83, 18.84], [2.43, 1.28, 19.67], [1.48, 4.78, 20.07], [3.52, 2.88, 20.07], [3.46, 0.33, 21.27], [1.41, 2.23, 21.27], [2.5, 3.83, 21.68], [4.84, 1.28, 22.5], [3.75, 3.04, 22.86], [1.25, 4.62, 22.86], [1.19, 2.08, 24.14], [3.68, 0.48, 24.13], [4.9, 3.83, 24.52], [2.44, 1.27, 25.31], [1.47, 4.79, 25.74], [3.56, 2.84, 25.78], [3.47, 0.27, 26.87], [1.42, 2.25, 26.9], [2.5, 3.83, 27.36], [4.82, 1.29, 28.09], [3.62, 2.95, 28.64], [1.25, 4.64, 28.52], [3.72, 2.62, 50.46], [1.34, 4.99, 50.27], [4.8, 1.28, 49.5], [2.56, 3.77, 49.28], [1.48, 2.2, 48.63], [3.73, 0.01, 48.36], [3.8, 2.57, 47.82], [1.59, 4.64, 47.45], [2.52, 1.27, 46.88], [4.83, 3.8, 46.53], [0.91, 1.97, 45.96], [3.41, 0.01, 45.49], [3.46, 2.56, 45.21], [0.97, 4.49, 44.7], [4.75, 1.25, 44.19], [2.62, 3.82, 43.81], [1.62, 1.95, 43.32], [3.96, 5.11, 42.77], [3.9, 2.56, 42.59], [1.7, 4.49, 42.02], [2.55, 1.28, 41.52], [4.82, 3.82, 41.14], [0.88, 1.92, 40.62], [3.39, 0.02, 40.06], [3.45, 2.57, 39.89], [0.97, 4.49, 39.34], [4.75, 1.25, 38.84], [2.62, 3.82, 38.46], [1.62, 1.95, 37.97], [3.97, 5.11, 37.42], [3.9, 2.56, 37.24], [1.7, 4.49, 36.67], [2.55, 1.28, 36.17], [4.82, 3.82, 35.79], [0.88, 1.92, 35.27], [3.39, 0.01, 34.74], [3.46, 2.58, 34.49], [0.99, 4.53, 34.0], [4.73, 1.25, 33.48], [2.6, 3.82, 33.09], [1.55, 2.02, 32.61], [3.78, 0.01, 32.14], [3.83, 2.59, 31.7], [1.63, 4.57, 31.3], [2.46, 1.25, 30.83], [4.82, 3.86, 30.32], [1.04, 2.14, 29.75], [3.7, 0.35, 29.56]], "largest_force_eV_per_A": 0.027}, "notes_on_the_results": {"warnings": ["HfZrO₄'s bare levels, and so the dipole, are those of its partly filled plane, and may be far from a real surface's. So may the line-up, where the crystals hardly bond."]}, "run_times": ["structure search with the learned potential PET-MAD and D3 (96 atoms): 177 s on 16 vCPUs (Intel Xeon).", "r²SCAN+rVV10 potentials and edges of a bulk crystal in our DFT code, 2 runs (12 atoms): 5 to 9 s each on 16 vCPUs (AMD EPYC).", "HSE06 band edges of a bulk crystal in our DFT code, 2 runs (12 atoms): 11 to 15 s each on 16 vCPUs (AMD EPYC, Intel Xeon).", "r²SCAN+rVV10 relaxation of a slab in our DFT code, 5 runs (48 to 96 atoms): 55 to 249 s each on 16 vCPUs (AMD EPYC).", "r²SCAN+rVV10 single point of a slab in our DFT code, 5 runs (48 to 96 atoms): 19 to 132 s each on 16 vCPUs (AMD EPYC)."]}